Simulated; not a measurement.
{"formula": "FrLiI2", "space_group": "P4/nmm", "property": "Bader charges", "method": {"name": "r²SCAN+rVV10, with Bader's analysis of the density", "program": "our DFT code", "known_error": "In our tests on over 100 crystals, our DFT code's and VASP's mean charges of an element differed by 0.01 e in the median, and by about 0.3 e at most, in perchlorates, where our DFT code's match a calculation with all the electrons."}, "notes": ["A Bader charge is not an oxidation state: in a salt it's usually smaller, and in an alloy it also counts how the atoms share the space.", "Our own script averages the atoms' charges, and gives any maximum of the density on a bond between two like atoms of a non-metal or metalloid to those atoms.", "The values leave out spin–orbit coupling.", "The remaining notes are on the crystal's structure and ground state.", "Nearly all the compounds of Fr from which the hull is built are copies of like elements' compounds, so a missing competing phase is likelier than usual.", "The gap of a halide in r²SCAN+rVV10 is typically 25 to 35% too narrow, by our tests."], "values": {"mean_charges_e": {"Fr": 0.83, "Li": 0.9, "I": -0.86}, "mean_basin_volumes_Å3": {"Fr": 45.7, "Li": 4.2, "I": 56.4}}, "structure": {"origin_choice": 2, "cell": {"a": 5.6, "c": 10.589}, "sites": [["Fr", "2c", 0.25, 0.25, 0.2933], ["Li", "2c", 0.25, 0.25, 0.9135], ["I", "2a", 0.75, 0.25, 0], ["I", "2c", 0.25, 0.25, 0.6581]], "relaxed_in": "r²SCAN+rVV10", "starting_structure": "a guess, made by putting other elements into another crystal's structure, with its cell estimated from like compounds, by learned potentials and a fit to DFT's volumes"}, "ground_state": {"method": "r²SCAN+rVV10", "program": "our DFT code", "energy_above_hull_meV_per_atom": 7, "magnetic_order": "none"}, "notes_on_the_results": {"notes": ["The basins leave out 2% of the cell, where the density is under 0.001 electrons per bohr³."]}, "run_times": {"this_property": ["Our DFT code, r²SCAN+rVV10 single point with Bader charges (8 atoms, 128 k-points): 34 s on 4 vCPUs (Intel Xeon)."]}}